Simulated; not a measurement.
{"formula": "Sr2AuAl7", "space_group": "P4mm", "property": "orbital make-up of the electronic states", "method": {"name": "r²SCAN, with Löwdin's projections of the states", "program": "our DFT code", "known_error": "In our tests on 61 crystals, our DFT code and VASP agreed within 0.05 eV on a centre and 1 point on a share nine times in ten, but another choice of orbitals often changes a share by 10 to 60% of itself, and typically moves a centre by 0.1 eV, or by 0.3 for an early metal's d and 0.7 for a metal's p."}, "notes": ["Our DFT code projects the states on free atoms' orbitals, made orthogonal by Löwdin's method, and our own script averages over energy, so counts and shares are approximate.", "A shell's centre is the mean energy of the middle 80% of its filled states, over all its element's atoms, and its marks are the means around their 10% and 90% points. Its count includes its share of the bonds, so a formally empty shell has one too.", "Energies are from the Fermi level, and states are counted down to −12 eV, or −17 for Al 3p. A shell may have gaps between its marks, so its centre is a mean and needn't be a level. Weight in a distant band can pull a mark far out, and the centre too.", "Densities of states are of both spins, and are converged to about 5%, except beside narrow peaks and in dips. Those at the Fermi level are averaged over about 0.1 eV, so beside a steep edge they take in its tail.", "The rest of the states lies in shells that aren't named, such as most elements' outer s, or in no orbital, as between the atoms. Most metals' empty p shells aren't projected on, so their neighbours' counts and shares take in part of that weight.", "The empty d shell of Sr is projected on for the shares, and not for the counts.", "The d shell of Sr is wide enough to take in part of the neighbours' states, so its weight at the Fermi level can be too high.", "These states are calculated without spin–orbit coupling, which would split Au 5d."], "caution": "The crystal's structure or ground state is in some doubt; see the notes after the results.", "structure": {"cell": {"a": 4.343, "c": 11.492}, "sites": [["Sr", "1a", 0, 0, 0], ["Sr", "1b", 0.5, 0.5, 0.4958], ["Au", "1a", 0, 0, 0.378], ["Al", "1a", 0, 0, 0.6019], ["Al", "1b", 0.5, 0.5, 0.1115], ["Al", "1b", 0.5, 0.5, 0.8815], ["Al", "2c", 0.5, 0, 0.2505], ["Al", "2c", 0.5, 0, 0.7439]], "relaxed_in": "r²SCAN", "starting_structure": "a guess, made by putting other elements into another crystal's structure, and relaxing or resizing it with learned potentials"}, "values": {"filled_shells": {"Au 5d": {"electrons_per_atom": 9.6, "centre_eV": -5.44, "lower_mark_eV": -6.2, "upper_mark_eV": -4.3}, "Al 3p": {"electrons_per_atom": 2.4, "centre_eV": -2.98, "lower_mark_eV": -6.9, "upper_mark_eV": -0.6}}, "states_at_the_fermi_level_per_eV_per_atom": 0.26, "mean_states_per_eV_per_atom_in_ranges_from_the_fermi_level": {"−1.5 to 0 eV": 0.42, "−0.3 to 0 eV": 0.34, "0 to 0.3 eV": 0.22, "0 to 1.5 eV": 0.31}, "shares_at_the_fermi_level_percent": {"Al 3p": 61, "Sr 4d": 21, "Au 5d": 2, "the rest": 16}, "states_at_the_fermi_level_per_eV_per_atom_of_its_element": {"Sr 4d": 0.27, "Au 5d": 0.061, "Al 3p": 0.23}}, "ground_state": {"method": "r²SCAN", "program": "our DFT code", "energy_above_hull_meV_per_atom": 0, "magnetic_order": "none"}, "notes_on_the_results": {"notes": ["Within 1.5 eV of the Fermi level the density of states, per eV and atom and averaged over about 0.1 eV, is highest (0.57) at +1.20 eV. Within 1.5 eV of the Fermi level it is lowest (0.19) at +0.35 eV.", "The remaining notes are on the crystal's structure and ground state.", "Learned potentials relaxed some other structures of this formula and put them higher, and DFT didn't calculate them, so one may still be lower."]}, "run_times": {"this_property": ["Our DFT code, r²SCAN single point with density of states, 2 runs (10 atoms, 192 k-points, 1,350-point k-mesh for the density of states): 16 to 18 s each on 16 vCPUs (AMD EPYC).", "Of these, the runs added for the analysis of the shells (methods run: r²SCAN) used 4.3 vCPU-minutes.", "Of these, the runs added for the analysis of the Fermi level (methods run: r²SCAN) used 4.8 vCPU-minutes.", "A calculation may also rest on runs that weren't added for it."]}}